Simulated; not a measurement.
{"material": "P6₃mc CdS(0001)A on P-3m1 Ge₂Sb₂Te₅(0001)", "family": "junctions of semiconductors and insulators", "design": {"substrate": "Ge2Sb2Te5", "film": "CdS", "fit": 1}, "method": "One abrupt interface between two stoichiometric slabs in vacuum, at 0 K, with the film strained to the substrate. Indices are on the axes of each space group's standard setting. Each crystal was relaxed beforehand in r²SCAN+rVV10 in VASP. The learned potential PET-MAD ranked its faces and endings, and with D3 chose the arrangement, and but for magnetic metals and some other magnets set the film's thinning and inner displacements and each slab's far face, which DFT holds as they are. r²SCAN+rVV10 in our DFT code (PAW, 480 eV, dipole correction) relaxed up to 6 Å on each side of the interface, and the same atoms of each slab alone, for up to three pairs of endings. The values are those of the pair with the highest work of separation less the cost of its two cuts, which is the potential's less what the bare slabs gain in DFT. Band edges are those of the unstrained bulk crystals in HSE06, plus any spin–orbit shift from r²SCAN in VASP, lined up by the atoms' potentials in each slab's middle, and followed to the interface along any field there.", "check_against_measurements": {"summary": "The valence offsets were compared with published measurements on 103 pairs, whatever face was measured, and the conduction offsets on 40, many of them derived from measured gaps. They were 0.91 and 0.93 eV off (root mean square). Half of the valence offsets were within 0.38 eV, but 19 missed by over 1 eV, and the worst by 3.9 eV. Sorted afterwards, those with a face that is said to be made neutral by a partly filled plane, or with a warning of a field, did no better than predicting no change, and those with a gap of over 6 eV were about 1.2 eV off. The work and the dipole are unchecked. About a fifth of the library was added after this comparison: most of its magnets, ordered alloys and semimetals, every crystal of over 24 atoms, and those with Pr, Nd or a noble gas.", "properties": {"valence offset": {"bar": "missed, with a mean error in a change of 0.92 eV, against a bar of 0.35 and 1.76 for predicting no change", "least_change_taken_as_resolved": "0.95 eV"}, "conduction offset": {"bar": "missed, with a mean error in a change of 0.70 eV, against a bar of 0.35 and 1.42 for predicting no change", "least_change_taken_as_resolved": "0.95 eV"}}}, "warnings": ["Spin–orbit coupling may close or invert Ge₂Sb₂Te₅'s gap, which these edges don't allow for, so they may be out by a few tenths of an eV.", "Ge₂Sb₂Te₅ is a small ordered cell, which stands for a crystal whose mixed atoms are usually disordered. Its gap and band edges may differ from a random one's by a few tenths of an eV.", "Nothing tests how far the two crystals would react in time, or whether this interface could be grown. Other faces, endings or oxygen contents can give very different values."], "caution": "Some of these results are doubtful; see the notes after them.", "substrate": {"formula": "Ge2Sb2Te5", "space_group": "P-3m1", "lattice_lengths_A": [4.243, 4.243, 17.33], "face": "(0001)", "cells_in_the_ending": 1, "outer_planes_before_relaxing": "Te, Sb at 1.7 Å", "on_the_relaxed_bare_face": "each element's outermost atom lies at a depth of 0.0 Å for Te, 1.7 Å for Sb and 5.4 Å for Ge", "hse06_gap_eV": 0.33, "r2scan_rvv10_gap_without_spin_orbit_coupling_eV": 0.37, "spin_orbit_coupling_included": true, "bare_ionisation_energy_eV": 4.68, "bare_electron_affinity_eV": 4.35}, "film": {"formula": "CdS", "space_group": "P6_3mc", "lattice_lengths_A": [4.149, 4.149, 6.761], "face": "(0001)A", "cells_in_the_ending": 4, "outer_planes_before_relaxing": "Cd₃, S₄ at 0.8 Å", "on_the_relaxed_bare_face": "each element's outermost atom lies at a depth of 0.0 Å for Cd and 0.0 Å for S", "note": "The lattice lengths are the unstrained crystal's, and the bare levels the strained film's.", "hse06_gap_eV": 2.19, "r2scan_rvv10_gap_without_spin_orbit_coupling_eV": 1.59, "spin_orbit_coupling_included": true, "bare_ionisation_energy_eV": 6.26, "bare_electron_affinity_eV": 4.07}, "fit": "4 cells of CdS(0001)A on 4 of Ge₂Sb₂Te₅(0001), with [2-1-10] along [11-20], in 62.4 Å² and 128 atoms; the film is strained by +2.3% and +2.3% in the plane and −2.3% along its normal", "values": {"valence_offset_eV": -0.91, "conduction_offset_eV": 0.94, "work_of_separation_J_per_m2": 0.37, "shortest_distance_across_A": 3.15, "interface_dipole_eV": 0.67, "alignment": "straddling (type I), with the lower conduction edge in Ge₂Sb₂Te₅ and the higher valence edge in Ge₂Sb₂Te₅"}, "standard_errors": {"valence_offset_eV": 0.09, "conduction_offset_eV": 0.09, "interface_dipole_eV": 0.09}, "definitions": {"valence_offset_eV": "The film's valence edge less the substrate's.", "conduction_offset_eV": "The film's conduction edge less the substrate's.", "work_of_separation_J_per_m2": "The energy to part the interface into two relaxed slabs, with the film still strained.", "shortest_distance_across_A": "The shortest distance between an atom of the substrate and one of the film.", "interface_dipole_eV": "How far joining raises the film's levels against the substrate's, from where a common vacuum level puts them.", "standard_errors": "Rough allowances for tied endings, a field in a slab, charge in r²SCAN's bands or a semimetal's gap on the k-mesh. They aren't statistical, and leave out the method's own error."}, "search": ["the learned potential PET-MAD, with D3's dispersion, relaxed 32 placings of 2 pairs of endings, and has a work of separation of 0.39 J/m² for this one", "Ge₂Sb₂Te₅ ends, before relaxing and in one cell of its face, in Te, Sb at 1.7 Å", "CdS(0001)A is made neutral by a partly filled outer plane, and ends, before relaxing and in 4 cells of its face, in Cd₃, S₄ at 0.8 Å"], "other_endings": ["in the same DFT with CdS ending in S, Cd₄ at 2.5 Å, which ranks 0.16 J/m² behind: valence offset −1.39 eV, conduction offset +0.47 eV, dipole +0.55 eV and work of separation 0.31 J/m², with a bare ionisation energy of 6.63 eV for CdS and S–Te nearest across (its joined cell's furthest atom, of S, moved 2.69 Å; less sure, for a field in a slab, charge in r²SCAN's own bands, states deep in a bare slab's gap, a rearranged joined cell and a rearranged bare slab)"], "bonding": "shortest distance across 3.15 Å (Cd–Te, the film's atom first); contacts within 1.17 times their covalent radii and 0.7 Å of both atoms' shortest: Cd–Te 4.8 per nm² at 3.15–3.16 Å", "structure": {"cell_A": [[8.487, 0.0, 0.0], [-4.243, 7.35, 0.0], [0.0, 0.0, 69.12]], "symbols": "Te Sb Te Ge Te Ge Te Sb Te Te Sb Te Ge Te Ge Te Sb Te Te Sb Te Ge Te Ge Te Sb Te Te Sb Te Ge Te Ge Te Sb Te Te Sb Te Ge Te Ge Te Sb Te Te Sb Te Ge Te Ge Te Sb Te Te Sb Te Ge Te Ge Te Sb Te Te Sb Te Ge Te Ge Te Sb Te Cd S S S S Cd Cd Cd Cd S S S S Cd Cd Cd Cd S S S S Cd Cd Cd Cd S S S S Cd Cd Cd Cd S S S S Cd Cd Cd Cd S S S S Cd Cd Cd Cd S S S S Cd Cd Cd", "substrate_atoms": 72, "positions_from_the_learned_potential_A": [[2.12, 1.23, 6.82], [0.01, 0.0, 8.52], [0.0, 2.45, 10.54], [2.12, 1.22, 12.2], [0.0, 0.0, 13.92], [0.0, 2.45, 15.64], [2.12, 1.22, 17.3], [0.0, 0.0, 19.32], [0.0, 2.45, 21.03], [2.12, 1.22, 24.14], [0.0, 0.0, 25.84], [0.0, 2.45, 27.87], [2.12, 1.22, 29.53], [0.0, 0.0, 31.25], [0.0, 2.45, 32.97], [2.12, 1.23, 34.62], [4.24, 7.34, 36.61], [-0.0, 2.45, 38.31], [0.0, 4.9, 6.82], [-2.12, 3.68, 8.52], [-2.12, 6.13, 10.54], [0.0, 4.9, 12.2], [-2.12, 3.67, 13.92], [-2.12, 6.12, 15.64], [0.0, 4.9, 17.3], [-2.12, 3.67, 19.32], [-2.12, 6.12, 21.03], [0.0, 4.9, 24.14], [-2.12, 3.67, 25.84], [-2.12, 6.12, 27.87], [0.0, 4.9, 29.53], [-2.12, 3.67, 31.25], [-2.12, 6.12, 32.97], [0.0, 4.9, 34.63], [6.32, 3.64, 36.66], [-2.12, 6.13, 38.3], [6.37, 1.23, 6.82], [4.25, 0.0, 8.52], [4.25, 2.45, 10.54], [6.36, 1.22, 12.2], [4.24, 0.0, 13.92], [4.24, 2.45, 15.64], [6.36, 1.22, 17.3], [4.24, 0.0, 19.32], [4.24, 2.45, 21.03], [6.36, 1.22, 24.14], [4.24, 0.0, 25.84], [4.24, 2.45, 27.87], [6.36, 1.22, 29.53], [4.24, 0.0, 31.25], [4.24, 2.45, 32.97], [6.37, 1.23, 34.62], [4.24, 0.05, 36.66], [4.24, 2.45, 38.44], [4.25, 4.9, 6.82], [2.13, 3.68, 8.52], [2.12, 6.13, 10.54], [4.24, 4.9, 12.2], [2.12, 3.67, 13.92], [2.12, 6.12, 15.64], [4.24, 4.9, 17.3], [2.12, 3.67, 19.32], [2.12, 6.12, 21.03], [4.24, 4.9, 24.14], [2.12, 3.67, 25.84], [2.12, 6.12, 27.87], [4.24, 4.9, 29.53], [2.12, 3.67, 31.25], [2.12, 6.12, 32.97], [4.24, 4.9, 34.62], [2.16, 3.64, 36.66], [2.12, 6.13, 38.3], [4.29, 0.02, 62.3], [6.31, 1.2, 61.42], [2.26, 1.2, 61.4], [0.05, 5.04, 61.41], [4.29, 4.93, 61.59], [4.29, 2.69, 60.54], [0.05, 2.47, 60.86], [-2.26, 6.04, 60.54], [2.35, 6.04, 60.54], [4.3, 2.49, 58.03], [0.05, 2.48, 58.26], [-2.08, 6.15, 58.03], [2.18, 6.15, 58.03], [6.42, 1.25, 57.37], [2.17, 1.25, 57.37], [0.05, 4.93, 57.37], [4.3, 4.93, 57.37], [6.42, 1.25, 54.82], [2.17, 1.25, 54.82], [0.05, 4.93, 54.82], [4.3, 4.93, 54.82], [4.3, 2.48, 54.07], [0.05, 2.48, 54.07], [-2.07, 6.15, 54.07], [2.17, 6.15, 54.07], [4.3, 2.48, 51.51], [0.05, 2.48, 51.51], [-2.07, 6.15, 51.51], [2.17, 6.15, 51.51], [6.42, 1.25, 50.77], [2.17, 1.25, 50.77], [0.05, 4.93, 50.77], [4.3, 4.93, 50.77], [6.42, 1.25, 48.21], [2.17, 1.25, 48.21], [0.05, 4.93, 48.21], [4.3, 4.93, 48.21], [4.3, 2.48, 47.47], [0.05, 2.48, 47.47], [-2.07, 6.15, 47.47], [2.17, 6.15, 47.47], [4.29, 2.48, 44.96], [0.05, 2.46, 44.9], [-2.1, 6.16, 44.9], [2.19, 6.16, 44.9], [6.36, 1.28, 44.13], [2.22, 1.28, 44.13], [0.05, 4.93, 44.25], [4.29, 4.87, 44.12], [6.27, 1.34, 41.6], [2.3, 1.34, 41.6], [0.04, 4.94, 41.67], [4.28, 4.78, 41.59], [0.04, 2.35, 41.49], [-2.2, 6.23, 41.49], [2.28, 6.23, 41.49]], "relaxed_positions_A": [[2.12, 1.23, 6.82], [0.01, 0.0, 8.52], [0.0, 2.45, 10.54], [2.12, 1.22, 12.2], [0.0, 0.0, 13.92], [0.0, 2.45, 15.64], [2.12, 1.22, 17.3], [0.0, 0.0, 19.32], [0.0, 2.45, 21.03], [2.12, 1.22, 24.14], [0.0, 0.0, 25.84], [0.0, 2.45, 27.87], [2.12, 1.22, 29.53], [0.0, 0.0, 31.25], [0.0, 2.45, 32.97], [2.14, 1.22, 34.64], [4.23, 7.35, 36.62], [0.02, 2.44, 38.33], [0.0, 4.9, 6.82], [-2.12, 3.68, 8.52], [-2.12, 6.13, 10.54], [0.0, 4.9, 12.2], [-2.12, 3.67, 13.92], [-2.12, 6.12, 15.64], [0.0, 4.9, 17.3], [-2.12, 3.67, 19.32], [-2.12, 6.12, 21.03], [0.0, 4.9, 24.14], [-2.12, 3.67, 25.84], [-2.12, 6.12, 27.87], [0.0, 4.9, 29.53], [-2.12, 3.67, 31.25], [-2.12, 6.12, 32.97], [0.02, 4.89, 34.64], [6.31, 3.66, 36.66], [-2.1, 6.12, 38.33], [6.37, 1.23, 6.82], [4.25, 0.0, 8.52], [4.25, 2.45, 10.54], [6.36, 1.22, 12.2], [4.24, 0.0, 13.92], [4.24, 2.45, 15.64], [6.36, 1.22, 17.3], [4.24, 0.0, 19.32], [4.24, 2.45, 21.03], [6.36, 1.22, 24.14], [4.24, 0.0, 25.84], [4.24, 2.45, 27.87], [6.36, 1.22, 29.53], [4.24, 0.0, 31.25], [4.24, 2.45, 32.97], [6.38, 1.22, 34.65], [4.23, 0.06, 36.66], [4.26, 2.44, 38.44], [4.25, 4.9, 6.82], [2.13, 3.68, 8.52], [2.12, 6.13, 10.54], [4.24, 4.9, 12.2], [2.12, 3.67, 13.92], [2.12, 6.12, 15.64], [4.24, 4.9, 17.3], [2.12, 3.67, 19.32], [2.12, 6.12, 21.03], [4.24, 4.9, 24.14], [2.12, 3.67, 25.84], [2.12, 6.12, 27.87], [4.24, 4.9, 29.53], [2.12, 3.67, 31.25], [2.12, 6.12, 32.97], [4.26, 4.89, 34.64], [2.14, 3.66, 36.66], [2.14, 6.12, 38.33], [4.29, 0.02, 62.32], [6.31, 1.2, 61.43], [2.26, 1.19, 61.42], [0.05, 5.03, 61.42], [4.29, 4.93, 61.61], [4.29, 2.69, 60.56], [0.04, 2.47, 60.88], [-2.26, 6.04, 60.56], [2.35, 6.04, 60.56], [4.3, 2.48, 58.05], [0.05, 2.48, 58.28], [-2.08, 6.15, 58.05], [2.18, 6.15, 58.05], [6.42, 1.25, 57.39], [2.17, 1.25, 57.39], [0.05, 4.93, 57.39], [4.29, 4.93, 57.39], [6.42, 1.25, 54.83], [2.17, 1.25, 54.83], [0.05, 4.93, 54.83], [4.29, 4.93, 54.83], [4.29, 2.48, 54.08], [0.05, 2.48, 54.08], [-2.07, 6.15, 54.08], [2.17, 6.15, 54.08], [4.29, 2.48, 51.53], [0.05, 2.48, 51.53], [-2.07, 6.15, 51.53], [2.17, 6.15, 51.53], [6.42, 1.25, 50.78], [2.17, 1.25, 50.78], [0.05, 4.93, 50.78], [4.29, 4.93, 50.78], [6.42, 1.25, 48.23], [2.17, 1.25, 48.23], [0.05, 4.93, 48.23], [4.29, 4.93, 48.23], [4.29, 2.48, 47.48], [0.05, 2.48, 47.48], [-2.07, 6.15, 47.48], [2.17, 6.15, 47.48], [4.29, 2.48, 44.98], [0.04, 2.46, 44.93], [-2.09, 6.16, 44.93], [2.18, 6.16, 44.93], [6.36, 1.28, 44.13], [2.21, 1.28, 44.13], [0.04, 4.93, 44.24], [4.29, 4.88, 44.13], [6.27, 1.33, 41.61], [2.3, 1.33, 41.61], [0.05, 4.93, 41.67], [4.29, 4.77, 41.61], [0.05, 2.34, 41.48], [-2.19, 6.22, 41.48], [2.29, 6.22, 41.47]], "largest_force_eV_per_A": 0.031}, "notes_on_the_results": {"warnings": ["The slab of CdS carries a field, by which its levels are put 0.61 eV higher at the interface than in its middle. The values are less sure for that.", "Alone, the slab of CdS has states deep in its gap, as a face that isn't fully reconstructed does. Its bare levels, the dipole and the work may therefore be far from a real surface's, and so may the line-up where the crystals hardly bond."]}, "run_times": ["structure search with the learned potential PET-MAD and D3 (128 atoms): 250 s on 16 vCPUs (AMD EPYC).", "r²SCAN+rVV10 potentials and edges of a bulk crystal in our DFT code, 2 runs (4 to 9 atoms): 5 to 9 s each on 16 vCPUs (AMD EPYC, Intel Xeon).", "HSE06 band edges of a bulk crystal in our DFT code, 2 runs (4 to 9 atoms): 17 to 23 s each on 16 vCPUs (AMD EPYC, Intel Xeon).", "r²SCAN+rVV10 relaxation of a slab in our DFT code, 5 runs (56 to 128 atoms): 28 to 285 s each on 16 vCPUs (AMD EPYC).", "r²SCAN+rVV10 single point of a slab in our DFT code, 5 runs (56 to 128 atoms): 56 to 364 s each on 16 vCPUs (AMD EPYC)."]}